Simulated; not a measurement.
{"formula": "Rb3LiOsO4", "space_group": "C2/c", "property": "effective masses", "method": {"name": "r²SCAN without spin–orbit coupling or phonons, as the bare bands' conductivity masses, averaged over each edge's carriers at 300 K", "program": "The DFT code and BoltzTraP2 26.3.1"}, "notes": ["A carrier's mass is the harmonic mean over directions.", "The distance to the next band is the least at one k-point, among the states within 0.1 eV of the edge.", "Spin–orbit coupling on its heavy atoms can change the masses markedly.", "The moments are held in their order, which a real crystal may have lost at 300 K. Another order, even of nearly the same energy, can halve or double a heavy mass.", "Values are capped at 50 mₑ. A heavier mass is only rough, and the interpolation's noise can make it far too light.", "The remaining notes are on the crystal's structure and ground state.", "With spin–orbit coupling a gap in r²SCAN is usually too narrow, so it needn't be nearer the real one than the gap without.", "The magnetic orders were compared without spin–orbit coupling, which is strong on Os, and can change which is lowest.", "r²SCAN can choose the wrong magnetic order, or give one to a crystal that really has none."], "caution": "Some of these results are doubtful; see the notes after them.", "structure": {"cell": {"a": 10.862, "b": 10.182, "c": 6.145, "beta": 105.6}, "sites": [["Rb", "4e", 0, 0.0941, 0.25], ["Rb", "8f", 0.1567, 0.4116, 0.4715], ["Li", "4e", 0, 0.7657, 0.25], ["Os", "4c", 0.25, 0.25, 0], ["O", "8f", 0.0929, 0.3207, 0.0231], ["O", "8f", 0.1575, 0.1466, 0.7528]], "relaxed_in": "r²SCAN", "starting_structure": "a guess, made by putting other elements into another crystal's structure, and relaxing or resizing it with learned potentials"}, "values": {"electron_mass_mₑ": 19, "electron_masses_by_direction_mₑ": {"at 4° from [101]": 11, "along b": 19, "at 22° from c": "over 50"}, "electron_density_of_states_mass_mₑ": 13, "effective_density_of_conduction_states_at_300_K_per_cm3": 1.2e+21, "distance_to_the_next_conduction_band_of_its_spin_eV": 0.0, "hole_mass_mₑ": 42, "hole_masses_by_direction_mₑ": {"along b": 22, "along c": 43, "normal to the bc plane": "over 50"}, "hole_density_of_states_mass_mₑ": 18, "effective_density_of_valence_states_at_300_K_per_cm3": 1.9e+21, "distance_to_the_next_valence_band_of_its_spin_eV": 0.0}, "ground_state": {"method": "r²SCAN", "program": "dft", "energy_above_hull_meV_per_atom": 0, "magnetic_order": "antiferromagnetic"}, "notes_on_the_results": {"notes": ["Electrons: 11.3 mₑ at 4° from [101], 19.2 along b and 50 at 22° from c, with a harmonic mean of 18.7. Their density-of-states mass, with all bands and valleys, is 13.1 mₑ. At the edge's own wavevector, the next band of its spin lies 0.07 eV higher. Among the states within 0.1 eV of the edge, that vertical distance falls to zero.", "Holes: 22.2 mₑ along b, 43.4 along c and 380 normal to the bc plane, with a harmonic mean of 42.4. Their density-of-states mass, with all bands and valleys, is 17.8 mₑ. At the edge's own wavevector, the next band of its spin lies 0.03 eV lower. Among the states within 0.1 eV of the edge, that vertical distance falls to zero.", "The gap of these bands, 0.87 eV, is well under HSE06's, 2.12, so their edges may be other states than the real ones, or have other shapes.", "The magnetic cell is twice as large as the crystal's primitive cell. That folds the bands, so the next band can be the same one, brought from another wavevector.", "The remaining notes are on the crystal's structure and ground state.", "The ground state's band edges weren't searched for again with spin–orbit coupling, so its gap with that may be too wide.", "Without a U, the gap in r²SCAN of a compound with moments on an open d shell can be several times too narrow."], "on_the_method": {"known_error": "We have no test on magnets or on bands as narrow as its electrons' and holes', whose masses depend strongly on the functional, and whose real carriers often hop as small polarons."}}, "run_times": {"this_property": ["r²SCAN single point with band energies, 5 runs (36 atoms, 60 k-points, spin-polarised): from 32 s (bands at 1 k-point) to 2.5 min (bands at 320 k-points) on 16 vCPUs, summing to 8.1 min.", "BoltzTraP2, band interpolation and Boltzmann transport (36 atoms, 12 bands, 136 irreducible k-points): 3 s on 4 vCPUs (Intel Xeon).", "Together these used 2.2 vCPU-hours."]}}